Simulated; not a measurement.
{"formula": "Sr6MgRu2O12", "space_group": "C2/m", "property": "phonon spectrum", "method": {"name": "harmonic phonons by finite displacements in r²SCAN", "program": "The DFT code for the forces and phonopy 4.13 for the interpolation, with our own scripts for the force constants and sums", "known_error": "In our tests of r²SCAN on magnetic insulators, mostly with a U, the highest optical frequency at Γ, without any longitudinal shift, was typically 1% from the measured one and at worst 35% (17 crystals), and the entropy, which lacks the spins' part, up to 22% too low (4)."}, "notes": ["The force constants are from frozen waves at 6 distinct wavevectors, on a superlattice that is at least 11 Å across.", "The LO–TO splitting is from Born charges and ε∞ found by perturbation theory with PBEsol+U, on the crystal as relaxed in PBEsol+U, with a U of 3.5 eV on Ru, so the longitudinal modes and the highest frequency are less sure than the rest.", "The sums over the modes are given whether or not the crystal survives to each temperature, and leave out anharmonicity, thermal expansion and the spins' part.", "An instability between the calculated wavevectors could be missed, as could a weak one to a uniform strain.", "The Debye temperature is that of a Debye spectrum with the same mean frequency, and can lie far from the usual one, which rests on the sound waves.", "The dispersion's lines are in the reciprocal axes of the conventional cell, and run from Γ up to the wave that doubles the primitive cell. A point with * is interpolated, which is least sure for the lowest branches, and can make a real mode imaginary. At ζ = 0 the longitudinal modes have their shift for that direction.", "Wavevectors q are in the reciprocal axes of the conventional cell.", "The remaining notes are on the crystal's structure and ground state.", "r²SCAN can choose the wrong magnetic order, or give one to a crystal that really has none."], "caution": "The crystal's structure or ground state is in some doubt; see the notes after the results.", "structure": {"cell": {"a": 16.541, "b": 5.516, "c": 6.903, "beta": 113.54}, "sites": [["Sr", "4i", 0.1128, 0, 0.7081], ["Sr", "4i", 0.2084, 0, 0.2913], ["Sr", "4i", 0.4512, 0, 0.7107], ["Mg", "2a", 0, 0, 0], ["Ru", "4i", 0.334, 0, 0.001], ["O", "4e", 0.25, 0.25, 0], ["O", "4i", 0.057, 0, 0.3317], ["O", "4i", 0.281, 0, 0.6839], ["O", "4i", 0.3853, 0, 0.315], ["O", "8j", 0.086, 0.2585, -0.0002]], "relaxed_in": "r²SCAN", "starting_structure": "a guess, made by putting other elements into another crystal's structure, and relaxing or resizing it with learned potentials"}, "values": {"has_imaginary_modes": false, "highest_frequency_cm-1": 807, "optical_frequencies_at_gamma_cm-1": [84, 87, 98, 103, 111, 113, 116, 117, 118, 121, 141, 142, 146, 147, 152, 154, 155, 161, 171, 174, 185, 197, 198, 201, 223, 226, 238, 241, 243, 253, 263, 280, 284, 301, 324, 336, 358, 359, 361, 364, 371, 387, 395, 398, 402, 410, 427, 427, 446, 473, 489, 513, 519, 560, 647, 663, 683, 714, 798, 802], "frequencies_at_zone_boundary_cm-1": {"q = (1, 0, 0)": [66, 70, 73, 75, 75, 101, 103, 106, 109, 112, 115, 117, 117, 124, 125, 140, 146, 147, 161, 167, 167, 171, 176, 188, 202, 206, 210, 213, 214, 236, 242, 264, 270, 279, 282, 297, 299, 311, 338, 344, 351, 367, 375, 382, 384, 401, 404, 413, 414, 436, 446, 454, 470, 494, 511, 547, 554, 623, 685, 712, 768, 783, 807], "q = (1, 0, 1/2)": [66, 83, 83, 84, 94, 97, 102, 106, 107, 109, 112, 119, 131, 131, 137, 141, 146, 153, 161, 163, 172, 174, 176, 183, 184, 184, 201, 215, 216, 217, 241, 257, 266, 280, 289, 294, 295, 316, 336, 341, 350, 367, 373, 383, 392, 395, 410, 419, 420, 430, 435, 445, 459, 515, 532, 558, 569, 623, 685, 712, 759, 780, 806], "q = (0, 0, 1/2)": [71, 72, 85, 90, 92, 95, 102, 106, 107, 115, 119, 123, 131, 139, 140, 143, 147, 154, 156, 161, 169, 170, 173, 177, 194, 194, 201, 216, 222, 231, 235, 245, 249, 266, 286, 294, 298, 324, 339, 354, 358, 361, 368, 375, 384, 390, 401, 408, 422, 428, 439, 456, 465, 503, 518, 603, 603, 647, 663, 683, 714, 798, 802], "q = (1/2, 1/2, 1/2)": [84, 85, 93, 99, 101, 108, 109, 112, 116, 122, 125, 129, 139, 145, 145, 148, 149, 153, 162, 171, 172, 174, 187, 188, 196, 198, 221, 222, 231, 244, 253, 256, 268, 278, 294, 306, 311, 312, 320, 355, 357, 362, 371, 378, 381, 398, 411, 412, 416, 429, 438, 447, 474, 517, 520, 532, 547, 639, 671, 719, 773, 780, 791], "q = (1/2, 1/2, 0)": [86, 89, 92, 92, 100, 102, 110, 112, 116, 118, 120, 125, 131, 133, 146, 150, 150, 162, 164, 164, 170, 177, 190, 190, 199, 217, 224, 231, 235, 243, 258, 259, 268, 270, 299, 305, 307, 316, 325, 355, 361, 363, 370, 377, 382, 388, 394, 404, 417, 436, 450, 459, 470, 494, 511, 532, 540, 639, 672, 719, 774, 784, 792]}, "dispersion_cm-1": {"(ζ, 0, 0)": {"ζ = 0": [0, 0, 0, 84, 87, 98, 103, 111, 113, 116, 117, 118, 122, 141, 145, 146, 152, 152, 155, 161, 170, 171, 174, 185, 198, 201, 203, 223, 226, 241, 243, 253, 263, 267, 281, 284, 301, 325, 336, 358, 359, 364, 371, 381, 393, 395, 402, 410, 414, 427, 446, 451, 482, 491, 513, 527, 560, 647, 663, 714, 749, 798, 802], "ζ = 1/2*": [39, 41, 67, 77, 85, 92, 102, 109, 110, 114, 115, 118, 122, 130, 136, 141, 146, 156, 157, 163, 166, 171, 179, 189, 198, 200, 204, 221, 227, 236, 243, 264, 265, 268, 285, 285, 300, 325, 330, 349, 358, 366, 373, 382, 386, 400, 405, 412, 412, 431, 449, 450, 476, 492, 512, 537, 558, 632, 677, 713, 757, 792, 805], "ζ = 1": [66, 70, 73, 75, 75, 101, 103, 106, 109, 112, 115, 117, 117, 124, 125, 140, 146, 147, 161, 167, 167, 171, 176, 188, 202, 206, 210, 213, 214, 236, 242, 264, 270, 279, 282, 297, 299, 311, 338, 344, 351, 367, 375, 382, 384, 401, 404, 413, 414, 436, 446, 454, 470, 494, 511, 547, 554, 623, 685, 712, 768, 783, 807]}, "(0, ζ, 0)": {"ζ = 0": [0, 0, 0, 84, 87, 103, 104, 111, 113, 117, 118, 118, 121, 142, 146, 146, 147, 152, 155, 155, 171, 174, 185, 186, 197, 198, 201, 226, 238, 241, 243, 247, 253, 263, 280, 288, 301, 325, 336, 359, 361, 364, 371, 387, 395, 398, 402, 410, 427, 427, 427, 446, 473, 489, 513, 519, 560, 663, 683, 700, 753, 798, 802], "ζ = 1/2*": [86, 89, 89, 92, 101, 104, 110, 111, 117, 119, 121, 122, 123, 140, 145, 151, 156, 159, 164, 164, 175, 176, 181, 193, 198, 218, 223, 230, 236, 242, 256, 262, 266, 276, 296, 299, 311, 319, 322, 357, 358, 367, 369, 377, 382, 387, 394, 406, 417, 435, 449, 461, 469, 494, 510, 533, 539, 637, 675, 717, 776, 779, 795], "ζ = 1": [66, 70, 73, 75, 75, 101, 103, 106, 109, 112, 115, 117, 117, 124, 125, 140, 146, 147, 161, 167, 167, 171, 176, 188, 202, 206, 210, 213, 214, 236, 242, 264, 270, 279, 282, 297, 299, 311, 338, 344, 351, 367, 375, 382, 384, 401, 404, 413, 414, 436, 446, 454, 470, 494, 511, 547, 554, 623, 685, 712, 768, 783, 807]}, "(0, 0, ζ)": {"ζ = 0": [0, 0, 0, 84, 87, 98, 103, 111, 113, 116, 117, 118, 121, 141, 142, 146, 147, 152, 155, 155, 161, 171, 179, 185, 198, 201, 218, 223, 226, 238, 241, 243, 253, 263, 280, 284, 301, 325, 336, 358, 359, 361, 364, 371, 393, 395, 402, 410, 421, 427, 444, 446, 479, 513, 515, 560, 626, 647, 663, 683, 714, 798, 802], "ζ = 1/4*": [44, 45, 81, 85, 89, 96, 103, 105, 109, 113, 116, 118, 123, 132, 142, 145, 145, 148, 154, 161, 164, 172, 184, 192, 192, 199, 208, 216, 228, 231, 234, 244, 250, 266, 285, 290, 300, 324, 338, 358, 358, 361, 364, 374, 381, 400, 401, 409, 416, 429, 440, 453, 473, 502, 521, 576, 621, 647, 663, 683, 714, 798, 802], "ζ = 1/2": [71, 72, 85, 90, 92, 95, 102, 106, 107, 115, 119, 123, 131, 139, 140, 143, 147, 154, 156, 161, 169, 170, 173, 177, 194, 194, 201, 216, 222, 231, 235, 245, 249, 266, 286, 294, 298, 324, 339, 354, 358, 361, 368, 375, 384, 390, 401, 408, 422, 428, 439, 456, 465, 503, 518, 603, 603, 647, 663, 683, 714, 798, 802]}}, "density_of_states": {"bin_width_cm-1": 50, "percent_of_modes": [0, 7, 18, 15, 9, 9, 5, 11, 8, 4, 4, 1, 1, 2, 2, 4, 1]}, "mean_frequency_cm-1": 303, "mean_frequency_by_element_cm-1": {"Sr": 135, "Mg": 357, "Ru": 275, "O": 387}, "debye_temperature_of_the_mean_frequency_K": 581, "widest_gap_cm-1": 0, "zero_point_energy_meV_per_atom": 56.4, "vibrational_free_energy_meV_per_atom": {"50 K": 56, "100 K": 54, "200 K": 43, "298 K": 23, "600 K": -76, "1000 K": -264}, "vibrational_entropy_J_per_K_mol_atoms": {"50 K": 1.6, "100 K": 6.2, "200 K": 15.6, "298 K": 23.1, "600 K": 38.6, "1000 K": 50.9}, "isochoric_heat_capacity_J_per_K_mol_atoms": {"50 K": 3.9, "100 K": 9.9, "200 K": 17.1, "298 K": 20.4, "600 K": 23.5, "1000 K": 24.4}, "isochoric_specific_heat_at_298_K_J_per_g_K": 0.453, "mean_on_site_force_constant_N_per_m": {"Sr": 110, "Mg": 195, "Ru": 608, "O": 174}, "rms_displacement_along_one_axis_at_298_K_Å": {"Sr": 0.081, "Mg": 0.068, "Ru": 0.055, "O": 0.091}, "rms_displacement_along_one_axis_at_0_K_Å": {"Sr": 0.04, "Mg": 0.047, "Ru": 0.029, "O": 0.06}, "rms_displacement_by_axis_at_298_K_Å": {"Sr": {"a": 0.086, "b": 0.087, "c": 0.071}, "Mg": {"a": 0.063, "b": 0.063, "c": 0.075}, "Ru": {"a": 0.052, "b": 0.052, "c": 0.059}, "O": {"a": 0.092, "b": 0.094, "c": 0.087}}}, "ground_state": {"method": "r²SCAN", "program": "dft", "energy_above_hull_meV_per_atom": 0, "magnetic_order": "antiferromagnetic"}, "notes_on_the_results": {"notes": ["The optical frequencies at Γ are without the shift of the longitudinal modes, which takes none above the highest.", "The zone's boundary is listed only where a wave doubles the cell. The softest mode there has 54% of its kinetic energy on Sr, 26% on Ru and 20% on O, and moves the atoms mostly along c.", "The spectrum has no gap wider than 6 cm⁻¹.", "The forces are those of its calculated antiferromagnetic order at 0 K.", "The remaining notes are on the crystal's structure and ground state.", "Without a U, the gap in r²SCAN of a compound with moments on an open d shell can be several times too narrow.", "The ground state leaves out spin–orbit coupling, which is strong on Ru, and can change or remove the moments, and with them the order and any gap."]}, "run_times": {"this_property": ["r²SCAN single point, 173 runs (spin-polarised): from 13 s (21 atoms, 72 k-points) to 80 s (42 atoms, 36 k-points) on 16 vCPUs (AMD EPYC), summing to 2.2 h.", "PBEsol+U single point (21 atoms, 32 k-points, spin-polarised): 27 s on 4 vCPUs (AMD EPYC).", "PBEsol+U single point (21 atoms, 144 k-points, spin-polarised): 24 s on 16 vCPUs (AMD EPYC).", "PBEsol+U relaxation (21 atoms, 32 k-points, spin-polarised, 5 steps): 17 s on 16 vCPUs (AMD EPYC).", "PBEsol+U single point with band energies, 3 runs (21 atoms, 144 k-points, spin-polarised): from 29 s (bands at 10 k-points) to 43 s (bands at 86 k-points) on 16 vCPUs (AMD EPYC), summing to 1.8 min.", "PBEsol+U DFPT permittivity and Born charges with their ground state (21 atoms, 72 k-points, further k-points of its own for the field's response, spin-polarised): 91 s on 16 vCPUs (AMD EPYC).", "phonopy, phonon spectrum and thermal properties from given force constants (21 atoms): 7 s on 4 vCPUs (AMD EPYC).", "phonopy, phonon density of states from given force constants (21 atoms): 4 s on 4 vCPUs (AMD EPYC).", "phonopy, phonon dispersion from given force constants (21 atoms): 2 s on 4 vCPUs (AMD EPYC).", "Together these used 37 vCPU-hours."]}}